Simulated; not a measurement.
{"material": "P-3m1 ZrTe₂(0001) on Fm-3m LiI(110)", "family": "metals on semiconductors and insulators", "design": {"substrate": "LiI", "film": "ZrTe2", "fit": 1}, "method": "One abrupt interface between two stoichiometric slabs in vacuum, at 0 K, with the film strained to the substrate. Indices are on the axes of each space group's standard setting. Each crystal was relaxed beforehand in r²SCAN+rVV10 in VASP. The learned potential PET-MAD ranked its faces and endings, and with D3 chose the arrangement, and but for magnetic metals and some other magnets set the film's thinning and inner displacements and each slab's far face, which DFT holds as they are. r²SCAN+rVV10 in our DFT code (PAW, 480 eV, dipole correction) relaxed up to 6 Å on each side of the interface, and the same atoms of each slab alone, for up to three pairs of endings. The values are those of the pair with the highest work of separation less the cost of its two cuts, which is the potential's less what the bare slabs gain in DFT. Band edges are those of the unstrained bulk crystals in HSE06, plus any spin–orbit shift from r²SCAN in VASP, lined up by the atoms' potentials in each slab's middle, and followed to the interface along any field there.", "check_against_measurements": {"summary": "The barriers were compared with published measurements on 249 pairs, whatever face was measured and with a pair's two barriers related by its measured gap, and were 0.45 eV off for electrons and 0.53 for holes (root mean square), with the largest misses on wide gaps. Their differences between two substrates under one metal beat predicting none, though for electrons only narrowly without the gaps of over 5 eV, but those between two metals on one substrate didn't: they were 0.44 eV off against 0.38, though 70% of those measured at 0.2 eV or more had the right sign. The works were compared with those of 62 pairs, mostly from liquid drops on ceramics or glass and then raised by 28% (the median by which the solid metals' calculated surface energies exceed their liquids' measured surface tensions), and were 0.76 J/m² too high on average, most of all on nitrides, SiC and diamond, and their differences were worse than predicting none (1.04 against 0.54 J/m²). The dipole is unchecked. Where two metals' barriers were calculated to differ by 0.65 eV or more, the measured difference was typically a third of that, so a ranking of metals is the calculation's, and may not hold in real contacts. The 25 electron barriers that were calculated at 0.6 eV or less, with 1.5 eV or more for holes, were 0.5 eV too low on average. About a fifth of the library was added after this comparison: most of its magnets, ordered alloys and semimetals, every crystal of over 24 atoms, and those with Pr, Nd or a noble gas. Eleven electron barriers with those metals, seven of them Cr's, were then 0.77 eV off, or 0.43 without Cr on BN, which was 2.2 eV too low. Three more were stopped unfinished.", "properties": {"electron barrier": {"bar": "missed, with an error in a change of substrate of 0.63 eV, against a bar of 0.40 and 1.31 for predicting no change", "least_change_taken_as_resolved": "0.65 eV"}, "hole barrier": {"bar": "missed, with an error in a change of substrate of 0.80 eV, against a bar of 0.40 and 1.71 for predicting no change", "least_change_taken_as_resolved": "0.8 eV"}}, "failed": {"a barrier's change between two metals on one substrate": "an error of 0.44 eV, against a bar of 0.40 and 0.38 for predicting no change", "work of separation": "an error in a change of 1.04 J/m², against a bar of 0.45 and 0.54 for predicting no change"}}, "known_limit": "Against measurements of liquid metals on crystals with a gap, this method's works of separation did worse than predicting no change. They are those of ideal, clean faces, and can be many times the measured ones, above all on diamond, SiC and nitrides. Our DFT code often warns that a k-mesh, which is shifted off Γ, lacks the crystal's symmetry. For 107 bulk crystals with that warning, the HSE06 gaps were within 0.1 eV of VASP's. Its effect on the slabs is untested.", "warnings": ["Nothing tests how far the two crystals would react in time, or whether this interface could be grown. Other faces, endings or oxygen contents can give very different values."], "caution": "Some of these results are doubtful; see the notes after them.", "substrate": {"formula": "LiI", "space_group": "Fm-3m", "lattice_lengths_A": [5.97, 5.97, 5.97], "face": "(110)", "cells_in_the_ending": 1, "outer_planes_before_relaxing": "LiI, LiI at 2.1 Å", "on_the_relaxed_bare_face": "each element's outermost atom lies at a depth of 0.0 Å for I and 0.4 Å for Li", "hse06_gap_eV": 4.96, "r2scan_rvv10_gap_without_spin_orbit_coupling_eV": 4.96, "spin_orbit_coupling_included": true, "bare_ionisation_energy_eV": 6.31, "bare_electron_affinity_eV": 1.35}, "film": {"formula": "ZrTe2", "space_group": "P-3m1", "lattice_lengths_A": [3.989, 3.989, 6.779], "face": "(0001)", "cells_in_the_ending": 1, "outer_planes_before_relaxing": "Te, Zr at 1.8 Å", "on_the_relaxed_bare_face": "each element's outermost atom lies at a depth of 0.0 Å for Te and 1.8 Å for Zr", "note": "The lattice lengths are the unstrained crystal's, and the bare levels the strained film's.", "bare_work_function_eV": 5.01}, "fit": "11 cells of ZrTe₂(0001) on 6 of LiI(110), with [5-4-10] along [1-1-1], in 151.2 Å² and 174 atoms; the film is strained by +3.1% and −3.3% in the plane and +0.1% along its normal", "values": {"electron_barrier_eV": 3.56, "hole_barrier_eV": 1.41, "work_of_separation_J_per_m2": 0.19, "shortest_distance_across_A": 3.66, "interface_dipole_eV": 0.11}, "standard_errors": {}, "definitions": {"electron_barrier_eV": "The substrate's conduction edge less the Fermi level.", "hole_barrier_eV": "The Fermi level less the substrate's valence edge.", "work_of_separation_J_per_m2": "The energy to part the interface into two relaxed slabs, with the film still strained.", "shortest_distance_across_A": "The shortest distance between an atom of the substrate and one of the film.", "interface_dipole_eV": "How far joining raises the film's levels against the substrate's, from where a common vacuum level puts them."}, "search": ["the learned potential PET-MAD, with D3's dispersion, relaxed 32 placings, and has a work of separation of 0.19 J/m² for this one", "LiI ends, before relaxing and in one cell of its face, in LiI, LiI at 2.1 Å", "ZrTe₂ ends, before relaxing and in one cell of its face, in Te, Zr at 1.8 Å"], "other_endings": [], "bonding": "shortest distance across 3.66 Å (Te–I, the film's atom first); contacts within 1.17 times their covalent radii and 0.7 Å of both atoms' shortest: none", "structure": {"cell_A": [[8.443, 5.97, 0.0], [-8.443, 11.94, 0.0], [0.0, 0.0, 44.8]], "symbols": "Li I Li I Li I Li I Li I Li I Li I Li I Li I Li I Li I Li I Li I Li I Li I Li I Li I Li I Li I Li I Li I Li I Li I Li I Li I Li I Li I Li I Li I Li I Li I Li I Li I Li I Li I Li I Li I Li I Li I Li I Li I Li I Li I Li I Li I Li I Li I Li I Li I Li I Li I Li I Li I Li I Te Zr Te Te Zr Te Te Zr Te Te Zr Te Te Zr Te Te Zr Te Te Zr Te Te Zr Te Te Zr Te Te Zr Te Te Zr Te Te Zr Te Te Zr Te Te Zr Te Te Zr Te Te Zr Te Te Zr Te Te Zr Te Te Zr Te Te Zr Te Te Zr Te Te Zr Te", "substrate_atoms": 108, "positions_from_the_learned_potential_A": [[-4.22, 5.98, 7.53], [-4.21, 8.96, 7.11], [-2.1, 8.96, 9.03], [-2.11, 5.97, 9.31], [-4.22, 5.97, 11.45], [-4.22, 8.95, 11.36], [-2.11, 8.96, 13.44], [-2.11, 5.97, 13.44], [4.22, 11.94, 15.56], [-4.22, 8.96, 15.56], [-2.11, 8.96, 17.67], [-2.11, 5.97, 17.67], [-4.23, 5.99, 19.68], [-4.21, 8.96, 19.74], [-2.14, 8.99, 22.01], [-2.11, 5.97, 21.84], [-4.21, 6.11, 23.65], [-4.26, 9.0, 23.91], [-4.22, 11.95, 7.53], [-4.21, 14.93, 7.11], [-2.1, 14.93, 9.03], [-2.11, 11.94, 9.31], [-4.22, 11.94, 11.45], [-4.22, 14.92, 11.36], [-2.11, 14.93, 13.44], [-2.11, 11.94, 13.44], [-4.22, 11.94, 15.56], [4.22, 2.99, 15.56], [-2.11, 14.93, 17.67], [-2.11, 11.94, 17.67], [-4.22, 11.97, 19.69], [-4.22, 14.92, 19.74], [-2.14, 14.93, 22.06], [-2.1, 11.96, 21.84], [-4.22, 11.94, 23.63], [4.2, 3.0, 23.94], [0.0, 0.01, 7.53], [0.01, 2.99, 7.11], [2.12, 2.99, 9.03], [-6.33, 11.94, 9.31], [0.0, 0.0, 11.45], [-0.0, 2.98, 11.36], [2.11, 2.99, 13.44], [-6.33, 11.94, 13.44], [8.44, 5.97, 15.56], [-0.0, 2.99, 15.56], [2.11, 2.99, 17.67], [-6.33, 11.94, 17.67], [8.44, 5.97, 19.69], [-0.01, 2.98, 19.73], [2.12, 2.98, 22.03], [-6.34, 11.94, 21.82], [8.42, 5.98, 23.65], [0.02, 2.93, 23.91], [0.0, 5.98, 7.53], [0.01, 8.96, 7.11], [2.12, 8.96, 9.03], [2.11, 5.97, 9.31], [0.0, 5.97, 11.45], [-0.0, 8.95, 11.36], [2.11, 8.96, 13.44], [2.11, 5.97, 13.44], [-0.0, 5.97, 15.56], [-0.0, 8.96, 15.56], [2.11, 8.96, 17.67], [2.11, 5.97, 17.67], [-0.0, 5.99, 19.69], [0.0, 8.96, 19.72], [2.12, 8.97, 21.99], [2.11, 5.96, 21.82], [0.01, 5.92, 23.62], [-0.01, 8.99, 23.84], [0.0, 11.95, 7.53], [0.01, 14.93, 7.11], [-6.32, 8.96, 9.03], [2.11, 11.94, 9.31], [0.0, 11.94, 11.45], [-0.0, 14.92, 11.36], [2.11, 14.93, 13.44], [2.11, 11.94, 13.44], [-0.0, 11.94, 15.56], [-0.0, 14.93, 15.56], [2.11, 14.93, 17.67], [2.11, 11.94, 17.67], [-0.0, 11.96, 19.69], [0.01, 14.92, 19.73], [2.06, 14.94, 22.02], [2.11, 11.96, 21.84], [0.03, 11.94, 23.72], [-0.04, 14.94, 23.92], [4.22, 5.98, 7.53], [4.23, 8.96, 7.11], [-2.1, 2.99, 9.03], [6.33, 5.97, 9.31], [4.22, 5.97, 11.45], [4.22, 8.95, 11.36], [6.33, 8.96, 13.44], [6.33, 5.97, 13.44], [4.22, 5.97, 15.56], [4.22, 8.96, 15.56], [6.33, 8.96, 17.67], [6.33, 5.97, 17.67], [4.22, 5.98, 19.68], [4.22, 8.96, 19.71], [-2.08, 2.97, 21.99], [6.32, 5.95, 21.81], [4.21, 5.99, 23.67], [4.24, 8.92, 23.82], [0.64, 5.9, 37.69], [1.44, 3.73, 35.92], [3.02, 5.38, 34.16], [0.77, 5.91, 30.95], [1.57, 3.77, 29.13], [3.12, 5.45, 27.36], [1.4, 9.7, 37.69], [2.21, 7.53, 35.92], [3.78, 9.18, 34.16], [1.51, 9.76, 30.95], [2.33, 7.57, 29.2], [3.88, 9.23, 27.46], [-3.2, 4.81, 37.69], [6.05, 8.62, 35.92], [-0.82, 4.3, 34.16], [-3.09, 4.85, 30.95], [6.17, 8.66, 29.16], [-0.73, 4.36, 27.41], [-1.67, 12.41, 37.69], [-0.86, 10.25, 35.92], [0.71, 11.9, 34.16], [-1.55, 12.48, 30.91], [-0.74, 10.3, 29.17], [0.83, 11.93, 27.36], [2.17, 13.5, 37.69], [2.98, 11.33, 35.92], [-3.89, 7.01, 34.16], [2.28, 13.56, 30.92], [3.09, 11.38, 29.18], [-3.76, 7.04, 27.4], [-2.43, 8.61, 37.69], [-1.63, 6.45, 35.92], [-0.05, 8.1, 34.16], [-2.33, 8.68, 30.93], [-1.52, 6.49, 29.21], [0.06, 8.12, 27.46], [3.71, 3.18, 37.69], [-3.93, 12.96, 35.92], [-2.36, 14.61, 34.16], [3.83, 3.24, 30.89], [-3.81, 13.01, 29.12], [-2.23, 14.65, 27.36], [-0.9, 16.21, 37.69], [-0.09, 14.05, 35.92], [1.48, 15.7, 34.16], [-0.77, 16.27, 30.89], [0.03, 14.1, 29.13], [-6.82, 9.76, 27.37], [-5.5, 11.33, 37.69], [-4.7, 9.16, 35.92], [-3.12, 10.81, 34.16], [-5.38, 11.39, 30.9], [-4.58, 9.21, 29.14], [-2.99, 10.85, 27.36], [4.47, 6.98, 37.69], [5.28, 4.82, 35.92], [6.85, 6.47, 34.16], [4.62, 7.0, 30.93], [5.41, 4.86, 29.12], [6.97, 6.53, 27.34], [-0.13, 2.1, 37.69], [-7.77, 11.87, 35.92], [-6.19, 13.53, 34.16], [0.0, 2.13, 30.91], [-7.64, 11.92, 29.11], [-6.08, 13.58, 27.34]], "relaxed_positions_A": [[-4.22, 5.98, 7.53], [-4.21, 8.96, 7.11], [-2.1, 8.96, 9.03], [-2.11, 5.97, 9.31], [-4.22, 5.97, 11.45], [-4.22, 8.95, 11.36], [-2.11, 8.96, 13.44], [-2.11, 5.97, 13.44], [4.22, 11.94, 15.56], [-4.22, 8.96, 15.56], [-2.11, 8.96, 17.67], [-2.11, 5.97, 17.67], [-4.23, 5.98, 19.67], [-4.21, 8.96, 19.75], [-2.14, 8.98, 22.01], [-2.11, 5.98, 21.86], [-4.22, 6.09, 23.66], [-4.26, 9.0, 23.96], [-4.22, 11.95, 7.53], [-4.21, 14.93, 7.11], [-2.1, 14.93, 9.03], [-2.11, 11.94, 9.31], [-4.22, 11.94, 11.45], [-4.22, 14.92, 11.36], [-2.11, 14.93, 13.44], [-2.11, 11.94, 13.44], [-4.22, 11.94, 15.56], [4.22, 2.99, 15.56], [-2.11, 14.93, 17.67], [-2.11, 11.94, 17.67], [-4.22, 11.95, 19.68], [-4.23, 14.92, 19.76], [-2.14, 14.93, 22.04], [-2.1, 11.96, 21.86], [-4.22, 11.96, 23.65], [4.21, 2.99, 23.99], [0.0, 0.01, 7.53], [0.01, 2.99, 7.11], [2.12, 2.99, 9.03], [-6.33, 11.94, 9.31], [0.0, 0.0, 11.45], [-0.0, 2.98, 11.36], [2.11, 2.99, 13.44], [-6.33, 11.94, 13.44], [8.44, 5.97, 15.56], [0.0, 2.99, 15.56], [2.11, 2.99, 17.67], [-6.33, 11.94, 17.67], [8.44, 5.97, 19.67], [-0.01, 2.99, 19.75], [2.13, 2.98, 22.03], [-6.34, 11.94, 21.85], [8.42, 5.97, 23.66], [0.03, 2.93, 23.95], [0.0, 5.98, 7.53], [0.01, 8.96, 7.11], [2.12, 8.96, 9.03], [2.11, 5.97, 9.31], [0.0, 5.97, 11.45], [-0.0, 8.95, 11.36], [2.11, 8.96, 13.44], [2.11, 5.97, 13.44], [0.0, 5.97, 15.56], [0.0, 8.96, 15.56], [2.11, 8.96, 17.67], [2.11, 5.97, 17.67], [0.0, 5.98, 19.67], [0.0, 8.96, 19.74], [2.11, 8.97, 21.98], [2.11, 5.96, 21.84], [0.01, 5.92, 23.63], [-0.0, 9.0, 23.88], [0.0, 11.95, 7.53], [0.01, 14.93, 7.11], [-6.32, 8.96, 9.03], [2.11, 11.94, 9.31], [0.0, 11.94, 11.45], [-0.0, 14.92, 11.36], [2.11, 14.93, 13.44], [2.11, 11.94, 13.44], [0.0, 11.94, 15.56], [0.0, 14.93, 15.56], [2.11, 14.93, 17.67], [2.11, 11.94, 17.67], [-0.0, 11.95, 19.68], [0.0, 14.93, 19.75], [2.07, 14.94, 22.03], [2.11, 11.96, 21.86], [0.02, 11.94, 23.71], [-0.04, 14.94, 23.97], [4.22, 5.98, 7.53], [4.23, 8.96, 7.11], [-2.1, 2.99, 9.03], [6.33, 5.97, 9.31], [4.22, 5.97, 11.45], [4.22, 8.95, 11.36], [6.33, 8.96, 13.44], [6.33, 5.97, 13.44], [4.22, 5.97, 15.56], [4.22, 8.96, 15.56], [6.33, 8.96, 17.67], [6.33, 5.97, 17.67], [4.22, 5.98, 19.67], [4.22, 8.96, 19.73], [-2.07, 2.97, 21.99], [6.32, 5.95, 21.83], [4.21, 5.98, 23.67], [4.25, 8.92, 23.86], [0.64, 5.89, 37.68], [1.44, 3.72, 35.9], [3.02, 5.37, 34.14], [0.78, 5.91, 30.98], [1.56, 3.78, 29.14], [3.12, 5.45, 27.37], [1.4, 9.69, 37.68], [2.21, 7.52, 35.9], [3.78, 9.17, 34.14], [1.51, 9.76, 30.98], [2.33, 7.58, 29.23], [3.89, 9.23, 27.49], [-3.2, 4.8, 37.68], [6.05, 8.61, 35.9], [-0.82, 4.29, 34.14], [-3.08, 4.84, 30.99], [6.16, 8.67, 29.18], [-0.73, 4.37, 27.43], [-1.67, 12.4, 37.68], [-0.86, 10.23, 35.9], [0.71, 11.88, 34.14], [-1.55, 12.48, 30.93], [-0.74, 10.3, 29.19], [0.84, 11.93, 27.38], [2.17, 13.48, 37.68], [2.98, 11.32, 35.9], [-3.89, 7.0, 34.14], [2.28, 13.56, 30.94], [3.1, 11.38, 29.22], [-3.76, 7.03, 27.43], [-2.43, 8.6, 37.68], [-1.63, 6.44, 35.9], [-0.05, 8.09, 34.14], [-2.33, 8.68, 30.96], [-1.51, 6.5, 29.25], [0.07, 8.12, 27.49], [3.71, 3.17, 37.68], [-3.93, 12.95, 35.9], [-2.36, 14.6, 34.14], [3.83, 3.23, 30.91], [-3.81, 13.02, 29.14], [-2.22, 14.65, 27.38], [-0.9, 16.2, 37.68], [-0.09, 14.03, 35.9], [1.48, 15.68, 34.14], [-0.78, 16.27, 30.91], [0.02, 14.1, 29.15], [-6.82, 9.76, 27.39], [-5.5, 11.31, 37.68], [-4.7, 9.15, 35.9], [-3.12, 10.8, 34.14], [-5.38, 11.39, 30.92], [-4.58, 9.22, 29.17], [-2.99, 10.85, 27.38], [4.47, 6.97, 37.68], [5.28, 4.81, 35.9], [6.85, 6.46, 34.14], [4.62, 7.0, 30.95], [5.4, 4.86, 29.13], [6.96, 6.53, 27.35], [-0.13, 2.09, 37.68], [-7.77, 11.86, 35.9], [-6.19, 13.51, 34.14], [0.0, 2.13, 30.92], [-7.64, 11.92, 29.13], [-6.08, 13.57, 27.36]], "largest_force_eV_per_A": 0.02}, "notes_on_the_results": {"warnings": ["ZrTe₂ has few states at its Fermi level, which its faces, strain or doping can therefore move, and it's calculated without spin–orbit coupling."]}, "run_times": ["structure search with the learned potential PET-MAD and D3 (174 atoms): 150 s on 16 vCPUs (Intel Xeon).", "r²SCAN+rVV10 potentials and edges of a bulk crystal in our DFT code (2 atoms): 4 s on 16 vCPUs (AMD EPYC).", "HSE06 band edges of a bulk crystal in our DFT code (2 atoms): 6 s on 16 vCPUs (AMD EPYC).", "r²SCAN+rVV10 relaxation of a slab in our DFT code, 3 runs (66 to 174 atoms): 50 to 401 s each on 16 vCPUs (AMD EPYC).", "r²SCAN+rVV10 single point of a slab in our DFT code (174 atoms): 633 s on 60 vCPUs (Intel Xeon).", "r²SCAN+rVV10 single point of a slab in our DFT code, 2 runs (66 to 108 atoms): 180 to 249 s each on 16 vCPUs (AMD EPYC)."]}